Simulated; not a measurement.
{"material": "P6₃/mmc LiO(10-10) on I4/mcm BaTe₂(100)", "family": "junctions of semiconductors and insulators", "design": {"substrate": "BaTe2", "film": "LiO", "fit": 1}, "method": "One abrupt interface between two stoichiometric slabs in vacuum, at 0 K, with the film strained to the substrate. Indices are on the axes of each space group's standard setting. Each crystal was relaxed beforehand in r²SCAN+rVV10 in VASP. The learned potential PET-MAD ranked its faces and endings, and with D3 chose the arrangement, and but for magnetic metals and some other magnets set the film's thinning and inner displacements and each slab's far face, which DFT holds as they are. r²SCAN+rVV10 in our DFT code (PAW, 480 eV, dipole correction) relaxed up to 6 Å on each side of the interface, and the same atoms of each slab alone, for up to three pairs of endings. The values are those of the pair with the highest work of separation less the cost of its two cuts, which is the potential's less what the bare slabs gain in DFT. Band edges are those of the unstrained bulk crystals in HSE06, plus any spin–orbit shift from r²SCAN in VASP, lined up by the atoms' potentials in each slab's middle, and followed to the interface along any field there.", "check_against_measurements": {"summary": "The valence offsets were compared with published measurements on 103 pairs, whatever face was measured, and the conduction offsets on 40, many of them derived from measured gaps. They were 0.91 and 0.93 eV off (root mean square). Half of the valence offsets were within 0.38 eV, but 19 missed by over 1 eV, and the worst by 3.9 eV. Sorted afterwards, those with a face that is said to be made neutral by a partly filled plane, or with a warning of a field, did no better than predicting no change, and those with a gap of over 6 eV were about 1.2 eV off. The work and the dipole are unchecked. About a fifth of the library was added after this comparison: most of its magnets, ordered alloys and semimetals, every crystal of over 24 atoms, and those with Pr, Nd or a noble gas.", "properties": {"valence offset": {"bar": "missed, with a mean error in a change of 0.92 eV, against a bar of 0.35 and 1.76 for predicting no change", "least_change_taken_as_resolved": "0.95 eV"}, "conduction offset": {"bar": "missed, with a mean error in a change of 0.70 eV, against a bar of 0.35 and 1.42 for predicting no change", "least_change_taken_as_resolved": "0.95 eV"}}}, "warnings": ["Nothing tests how far the two crystals would react in time, or whether this interface could be grown. Other faces, endings or oxygen contents can give very different values."], "substrate": {"formula": "BaTe2", "space_group": "I4/mcm", "lattice_lengths_A": [7.206, 7.206, 8.941], "face": "(100)", "cells_in_the_ending": 1, "outer_planes_before_relaxing": "Te₂, Ba₂ at 1.0 Å, Te₂ at 2.0 Å", "on_the_relaxed_bare_face": "each element's outermost atom lies at a depth of 0.0 Å for Te and 1.1 Å for Ba", "hse06_gap_eV": 1.08, "r2scan_rvv10_gap_without_spin_orbit_coupling_eV": 0.75, "spin_orbit_coupling_included": true, "bare_ionisation_energy_eV": 4.42, "bare_electron_affinity_eV": 3.34}, "film": {"formula": "LiO", "space_group": "P6_3/mmc", "lattice_lengths_A": [3.1, 3.1, 7.562], "face": "(10-10)", "cells_in_the_ending": 1, "outer_planes_before_relaxing": "Li, O₂ at 0.9 Å, Li₂ at 1.8 Å, LiO₂ at 2.7 Å", "on_the_relaxed_bare_face": "each element's outermost atom lies at a depth of 0.0 Å for Li and 0.8 Å for O", "note": "The lattice lengths are the unstrained crystal's, and the bare levels the strained film's.", "hse06_gap_eV": 4.36, "r2scan_rvv10_gap_without_spin_orbit_coupling_eV": 2.72, "spin_orbit_coupling_included": false, "bare_ionisation_energy_eV": 4.17, "bare_electron_affinity_eV": -0.19}, "fit": "3 cells of LiO(10-10) on 1 of BaTe₂(100), with [0001] along [010], in 64.4 Å² and 186 atoms; the film is strained by −3.9% and −4.7% in the plane and +1.5% along its normal", "values": {"valence_offset_eV": -0.28, "conduction_offset_eV": 3.0, "work_of_separation_J_per_m2": 0.29, "shortest_distance_across_A": 2.84, "interface_dipole_eV": -0.53, "alignment": "straddling (type I), with the lower conduction edge in BaTe₂ and the higher valence edge in BaTe₂"}, "standard_errors": {}, "definitions": {"valence_offset_eV": "The film's valence edge less the substrate's.", "conduction_offset_eV": "The film's conduction edge less the substrate's.", "work_of_separation_J_per_m2": "The energy to part the interface into two relaxed slabs, with the film still strained.", "shortest_distance_across_A": "The shortest distance between an atom of the substrate and one of the film.", "interface_dipole_eV": "How far joining raises the film's levels against the substrate's, from where a common vacuum level puts them."}, "search": ["the learned potential PET-MAD, with D3's dispersion, relaxed 32 placings, and has a work of separation of 0.43 J/m² for this one", "BaTe₂ ends, before relaxing and in one cell of its face, in Te₂, Ba₂ at 1.0 Å, Te₂ at 2.0 Å", "LiO ends, before relaxing and in one cell of its face, in Li, O₂ at 0.9 Å, Li₂ at 1.8 Å, LiO₂ at 2.7 Å"], "other_endings": [], "bonding": "shortest distance across 2.84 Å (Li–Te, the film's atom first); contacts within 1.17 times their covalent radii and 0.7 Å of both atoms' shortest: Li–Te 4.7 per nm² at 2.84–2.94 Å", "structure": {"cell_A": [[7.206, 0.0, 0.0], [0.0, 8.941, 0.0], [0.0, 0.0, 57.6]], "symbols": "Te Te Ba Ba Te Te Te Te Ba Ba Te Te Te Te Ba Ba Te Te Te Te Ba Ba Te Te Te Te Ba Ba Te Te Te Te Ba Ba Te Te Te Te Ba Ba Te Te Li O O Li Li Li O O Li O O Li Li Li O O Li O O Li Li Li O O Li O O Li Li Li O O Li O O Li Li Li O O Li O O Li Li O O Li Li O O Li Li Li O O Li O O Li Li Li O O Li O O Li Li Li O O Li O O Li Li Li O O Li O O Li Li Li O O Li O O Li Li O O Li Li O O Li Li Li O O Li O O Li Li Li O O Li O O Li Li Li O O Li O O Li Li Li O O Li O O Li Li Li O O Li O O Li Li O O Li", "substrate_atoms": 42, "positions_from_the_learned_potential_A": [[4.72, 4.47, 7.21], [2.49, 0.01, 7.21], [7.21, 2.24, 8.36], [0.0, 6.71, 8.36], [2.7, 4.47, 9.12], [4.51, 8.94, 9.12], [0.95, 8.94, 10.86], [6.25, 4.48, 10.86], [3.6, 6.71, 11.83], [3.6, 2.23, 11.83], [6.22, 8.94, 12.85], [0.99, 4.47, 12.85], [4.59, 4.47, 14.48], [2.62, 0.0, 14.48], [0.0, 2.24, 15.46], [0.0, 6.71, 15.46], [2.62, 4.47, 16.45], [4.59, 0.0, 16.45], [0.99, 0.0, 18.08], [6.22, 4.47, 18.08], [3.6, 6.71, 19.07], [3.6, 2.24, 19.07], [6.22, 0.0, 20.06], [0.99, 4.47, 20.06], [4.59, 4.47, 21.68], [2.62, 0.0, 21.68], [0.0, 2.24, 22.67], [0.0, 6.71, 22.67], [2.62, 4.47, 23.66], [4.59, 0.0, 23.66], [0.99, 0.0, 25.29], [6.22, 4.47, 25.29], [3.6, 6.7, 26.29], [3.6, 2.24, 26.29], [6.25, 0.01, 27.27], [0.95, 4.47, 27.27], [4.54, 4.47, 29.04], [2.67, 0.0, 29.04], [0.0, 2.23, 29.75], [7.2, 6.71, 29.74], [2.48, 4.48, 30.92], [4.7, 0.0, 30.95], [0.33, 0.03, 50.39], [6.76, 7.48, 49.61], [1.1, 7.48, 49.61], [2.18, 0.03, 48.64], [5.68, 0.04, 48.64], [0.32, 1.52, 47.82], [4.68, 1.53, 47.86], [3.18, 1.52, 47.86], [3.93, 0.03, 46.93], [6.78, 0.04, 46.89], [1.08, 0.03, 46.89], [2.14, 1.51, 46.01], [5.71, 1.54, 46.01], [0.32, 0.03, 45.12], [4.68, 0.06, 45.13], [3.17, 8.94, 45.12], [3.93, 7.48, 44.19], [6.77, 7.45, 44.18], [1.08, 7.52, 44.18], [2.13, 0.03, 43.29], [5.73, 0.03, 43.29], [0.32, 1.52, 42.39], [4.68, 1.55, 42.4], [3.17, 1.49, 42.4], [3.93, 0.03, 41.47], [6.77, 8.94, 41.46], [1.08, 0.07, 41.46], [2.13, 1.52, 40.57], [5.73, 1.52, 40.57], [0.32, 0.03, 39.67], [4.68, 0.06, 39.68], [3.17, 8.94, 39.67], [3.93, 7.48, 38.75], [6.78, 7.48, 38.75], [1.08, 7.48, 38.75], [2.11, 0.03, 37.84], [5.75, 0.03, 37.83], [0.32, 1.52, 36.92], [4.68, 1.53, 36.98], [3.18, 1.52, 36.99], [3.93, 0.03, 36.05], [6.78, 0.03, 36.01], [1.08, 0.03, 36.02], [2.1, 7.48, 35.2], [5.76, 7.48, 35.18], [4.69, 0.03, 34.29], [3.18, 0.03, 34.28], [3.91, 7.48, 33.32], [0.33, 3.02, 50.39], [6.76, 1.52, 49.61], [1.1, 1.52, 49.61], [2.18, 3.01, 48.64], [5.68, 3.02, 48.64], [0.32, 4.5, 47.82], [4.68, 4.51, 47.86], [3.18, 4.5, 47.86], [3.93, 3.01, 46.93], [6.78, 3.02, 46.89], [1.08, 3.01, 46.89], [2.14, 4.49, 46.01], [5.71, 4.52, 46.01], [0.32, 3.01, 45.12], [4.68, 3.04, 45.13], [3.17, 2.98, 45.12], [3.93, 1.52, 44.19], [6.77, 1.49, 44.18], [1.08, 1.56, 44.18], [2.13, 3.01, 43.29], [5.73, 3.01, 43.29], [0.32, 4.5, 42.39], [4.68, 4.53, 42.4], [3.17, 4.47, 42.4], [3.93, 3.01, 41.47], [6.77, 2.98, 41.46], [1.08, 3.05, 41.46], [2.13, 4.5, 40.57], [5.73, 4.5, 40.57], [0.32, 3.01, 39.67], [4.68, 3.04, 39.68], [3.17, 2.98, 39.67], [3.93, 1.52, 38.75], [6.78, 1.52, 38.75], [1.08, 1.52, 38.75], [2.11, 3.01, 37.84], [5.75, 3.01, 37.83], [0.32, 4.5, 36.92], [4.68, 4.5, 36.97], [3.18, 4.5, 36.98], [3.93, 3.01, 36.04], [6.78, 3.01, 36.01], [1.08, 3.01, 36.01], [2.1, 1.52, 35.2], [5.76, 1.52, 35.18], [4.69, 3.01, 34.24], [3.17, 3.0, 34.3], [3.92, 1.52, 33.32], [0.33, 6.0, 50.39], [6.76, 4.5, 49.61], [1.1, 4.5, 49.61], [2.18, 5.99, 48.64], [5.68, 6.0, 48.64], [0.32, 7.48, 47.82], [4.68, 7.49, 47.86], [3.18, 7.48, 47.86], [3.93, 5.99, 46.93], [6.78, 6.0, 46.89], [1.08, 5.99, 46.89], [2.14, 7.47, 46.01], [5.71, 7.5, 46.01], [0.32, 5.99, 45.12], [4.68, 6.02, 45.13], [3.17, 5.96, 45.12], [3.93, 4.5, 44.19], [6.77, 4.47, 44.18], [1.08, 4.54, 44.18], [2.13, 5.99, 43.29], [5.73, 5.99, 43.29], [0.32, 7.48, 42.39], [4.68, 7.51, 42.4], [3.17, 7.45, 42.4], [3.93, 5.99, 41.47], [6.77, 5.96, 41.46], [1.08, 6.03, 41.46], [2.13, 7.48, 40.57], [5.73, 7.48, 40.57], [0.32, 5.99, 39.67], [4.68, 6.02, 39.68], [3.17, 5.96, 39.67], [3.93, 4.5, 38.75], [6.78, 4.5, 38.75], [1.08, 4.5, 38.75], [2.11, 5.99, 37.84], [5.75, 5.99, 37.83], [0.33, 7.48, 36.92], [4.68, 7.48, 36.98], [3.18, 7.48, 36.99], [3.93, 5.99, 36.04], [6.78, 5.99, 36.01], [1.08, 5.99, 36.01], [2.1, 4.5, 35.21], [5.76, 4.5, 35.17], [4.69, 5.99, 34.25], [3.17, 6.0, 34.3], [3.89, 4.5, 33.36]], "relaxed_positions_A": [[4.72, 4.47, 7.21], [2.49, 0.01, 7.21], [7.21, 2.24, 8.36], [0.0, 6.71, 8.36], [2.7, 4.47, 9.12], [4.51, 8.94, 9.12], [0.95, 8.94, 10.86], [6.25, 4.48, 10.86], [3.6, 6.71, 11.83], [3.6, 2.23, 11.83], [6.22, 8.94, 12.85], [0.99, 4.47, 12.85], [4.59, 4.47, 14.48], [2.62, 0.0, 14.48], [0.0, 2.24, 15.46], [0.0, 6.71, 15.46], [2.62, 4.47, 16.45], [4.59, 0.0, 16.45], [0.99, 0.0, 18.08], [6.22, 4.47, 18.08], [3.6, 6.71, 19.07], [3.6, 2.24, 19.07], [6.22, 0.0, 20.06], [0.99, 4.47, 20.06], [4.59, 4.47, 21.68], [2.62, 0.0, 21.68], [0.0, 2.24, 22.67], [0.0, 6.71, 22.67], [2.62, 4.47, 23.66], [4.59, 0.0, 23.66], [0.99, 0.0, 25.29], [6.22, 4.47, 25.29], [3.6, 6.71, 26.3], [3.6, 2.24, 26.3], [6.25, 0.0, 27.28], [0.94, 4.47, 27.3], [4.57, 4.47, 28.96], [2.66, 0.0, 28.97], [0.0, 2.23, 29.83], [7.21, 6.71, 29.83], [2.54, 4.47, 30.87], [4.66, 0.01, 30.94], [0.33, 0.03, 50.41], [6.77, 7.48, 49.63], [1.1, 7.48, 49.63], [2.18, 0.03, 48.66], [5.68, 0.04, 48.66], [0.33, 1.52, 47.83], [4.69, 1.52, 47.88], [3.18, 1.52, 47.88], [3.93, 0.03, 46.95], [6.78, 0.03, 46.91], [1.08, 0.03, 46.91], [2.15, 1.51, 46.03], [5.71, 1.53, 46.03], [0.33, 0.03, 45.13], [4.69, 0.06, 45.14], [3.17, 8.94, 45.14], [3.93, 7.48, 44.21], [6.78, 7.45, 44.2], [1.08, 7.52, 44.2], [2.13, 0.03, 43.31], [5.73, 0.03, 43.31], [0.33, 1.52, 42.41], [4.69, 1.55, 42.42], [3.17, 1.49, 42.42], [3.93, 0.03, 41.48], [6.78, 8.94, 41.48], [1.08, 0.07, 41.48], [2.13, 1.52, 40.58], [5.73, 1.52, 40.59], [0.33, 0.03, 39.69], [4.69, 0.06, 39.7], [3.17, 8.94, 39.69], [3.93, 7.48, 38.76], [6.78, 7.48, 38.74], [1.08, 7.48, 38.74], [2.11, 0.03, 37.86], [5.75, 0.03, 37.85], [0.32, 1.52, 36.93], [4.69, 1.53, 36.96], [3.17, 1.52, 36.97], [3.93, 0.03, 36.04], [6.78, 0.03, 35.98], [1.08, 0.03, 35.99], [2.09, 7.48, 35.22], [5.77, 7.48, 35.2], [4.69, 0.03, 34.24], [3.17, 0.03, 34.25], [3.9, 7.48, 33.34], [0.33, 3.01, 50.41], [6.77, 1.52, 49.63], [1.1, 1.52, 49.63], [2.18, 3.01, 48.66], [5.68, 3.02, 48.66], [0.33, 4.5, 47.83], [4.69, 4.5, 47.88], [3.18, 4.5, 47.88], [3.93, 3.01, 46.95], [6.78, 3.02, 46.91], [1.08, 3.01, 46.91], [2.15, 4.49, 46.03], [5.71, 4.51, 46.03], [0.33, 3.01, 45.13], [4.69, 3.04, 45.14], [3.17, 2.98, 45.14], [3.93, 1.52, 44.21], [6.78, 1.49, 44.2], [1.08, 1.56, 44.2], [2.13, 3.01, 43.31], [5.73, 3.01, 43.31], [0.33, 4.5, 42.41], [4.69, 4.53, 42.42], [3.17, 4.47, 42.42], [3.93, 3.01, 41.48], [6.78, 2.98, 41.48], [1.08, 3.05, 41.48], [2.13, 4.5, 40.58], [5.73, 4.5, 40.59], [0.33, 3.01, 39.69], [4.69, 3.04, 39.7], [3.17, 2.98, 39.69], [3.93, 1.52, 38.76], [6.78, 1.52, 38.74], [1.08, 1.52, 38.74], [2.12, 3.01, 37.85], [5.75, 3.01, 37.85], [0.32, 4.5, 36.93], [4.69, 4.5, 36.96], [3.18, 4.5, 36.97], [3.93, 3.01, 36.03], [6.78, 3.01, 35.98], [1.08, 3.01, 35.99], [2.09, 1.52, 35.22], [5.77, 1.53, 35.2], [4.7, 3.01, 34.19], [3.17, 3.0, 34.26], [3.9, 1.52, 33.34], [0.33, 5.99, 50.41], [6.77, 4.5, 49.63], [1.1, 4.5, 49.63], [2.18, 5.99, 48.66], [5.68, 6.0, 48.66], [0.33, 7.48, 47.83], [4.69, 7.48, 47.88], [3.18, 7.48, 47.88], [3.93, 5.99, 46.95], [6.78, 6.0, 46.91], [1.08, 5.99, 46.91], [2.15, 7.47, 46.03], [5.71, 7.49, 46.03], [0.33, 5.99, 45.13], [4.69, 6.02, 45.14], [3.17, 5.96, 45.14], [3.93, 4.5, 44.21], [6.78, 4.47, 44.2], [1.08, 4.54, 44.2], [2.13, 5.99, 43.31], [5.73, 5.99, 43.31], [0.33, 7.48, 42.41], [4.69, 7.51, 42.42], [3.17, 7.45, 42.42], [3.93, 5.99, 41.48], [6.78, 5.96, 41.48], [1.08, 6.03, 41.48], [2.13, 7.48, 40.58], [5.73, 7.48, 40.59], [0.33, 5.99, 39.69], [4.69, 6.02, 39.7], [3.17, 5.96, 39.69], [3.93, 4.5, 38.76], [6.78, 4.5, 38.74], [1.08, 4.5, 38.74], [2.12, 5.99, 37.85], [5.75, 5.99, 37.85], [0.32, 7.48, 36.93], [4.69, 7.48, 36.96], [3.17, 7.48, 36.97], [3.93, 5.99, 36.03], [6.78, 5.99, 35.98], [1.08, 5.99, 35.99], [2.09, 4.5, 35.22], [5.77, 4.5, 35.19], [4.7, 5.99, 34.2], [3.16, 6.0, 34.26], [3.88, 4.5, 33.37]], "largest_force_eV_per_A": 0.02}, "run_times": ["structure search with the learned potential PET-MAD and D3 (186 atoms): 331 s on 16 vCPUs (AMD EPYC).", "r²SCAN+rVV10 potentials and edges of a bulk crystal in our DFT code, 2 runs (6 to 8 atoms): 4 to 13 s each on 16 vCPUs (AMD EPYC, Intel Xeon).", "HSE06 band edges of a bulk crystal in our DFT code, 2 runs (6 to 8 atoms): 3 to 25 s each on 16 vCPUs (AMD EPYC).", "r²SCAN+rVV10 relaxation of a slab in our DFT code, 3 runs (42 to 186 atoms): 36 to 260 s each on 16 vCPUs (AMD EPYC).", "r²SCAN+rVV10 single point of a slab in our DFT code, 3 runs (42 to 186 atoms): 45 to 512 s each on 16 vCPUs (AMD EPYC, Intel Xeon)."]}